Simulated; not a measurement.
{"property": "how strain changes a point defect's energies", "host": "monoclinic ZrO2", "formula": "ZrO2", "defect": "Cl on a site of O paired with Si on a site of Zr", "symbol": "Cl_O–Si_Zr", "method": "Plane-wave PAW DFT, in a supercell of 144 sites with one k-point away from Γ, Gaussian smearing of 0.01 eV and no symmetry, at 0 K and without vibrations, dispersion or spin–orbit coupling. Each charge starts from its own lowest site, structure and spin, which a search of many sites, rebonded shapes and random moves had found in r²SCAN and HSE06, without strain and with an older build. HSE06 relaxed the atoms to 0.005 eV/Å without strain, and to 0.01 at each strain of the series. DD-r²SCAN and r²SCAN each moved the atoms again, without strain. Each method has its own lattice and elastic constants, and its cutoff's middle is 510 eV in HSE06, 570 eV in DD-r²SCAN and 570 eV in r²SCAN. DD-r²SCAN is a dielectric-dependent global hybrid on r²SCAN, whose 20.6% of exact exchange is the inverse of r²SCAN's optical permittivity. Each relaxed cell was searched for lower electronic states. A strained one starts from the unstrained structure and magnetic order, so another form may come lower under strain. Dipoles come from the stress less the perfect supercell's, averaged over the defect's own symmetry. Charged formation energies have Kumagai and Oba's correction, with r²SCAN's static permittivity and its slope in the strain. Their dipoles take the band edge's own slope, in place of the program's estimated offset.", "known_error": "Against measurements, and as a share of their mean size, HSE06 missed the volumes of 12 dopants in Si, Ge, GaAs and diamond by 20% on average, the pressure shifts of 16 levels in Si, Ge, GaAs and InP by 19%, and the traceless dipoles of 6 defects in Si and diamond by 26%, with every clear sign right. Most of those levels' shifts are largely the band's own. No other host was checked, and so no oxide or nitride.", "definitions": "Strain and stress are positive in tension. The conventional cell's a lies along x and its b in the plane of x and y, and tensors are listed as xx, yy, zz, yz, xz and xy. The elastic dipole is minus the formation energy's slope in the strain, with the atoms' chemical potentials fixed. The relaxation volume is that energy's slope in the pressure, where 1 Å³ is 6.24 meV/GPa. It's the crystal's change of volume at a fixed number of sites. An atom's listed neighbours are only its nearest, and may leave out bonds that are over about a tenth longer. A charged defect's values depend on where its electrons go, and have the Fermi level tied to the valence band's top unless they name the conduction band. Where a strain splits either edge, dipoles and slopes take its mean, while the series takes the highest valence state and the lowest conduction one. Under biaxial strain the crystal is a film on the named plane with a free face, and under uniaxial stress a bar along the named direction with free sides, both by linear elasticity. The values hold only for the printed form and its copies under the host's symmetry. Any form on an unlike site or along an unlike bond wasn't strained, though it can lie close in energy and have slopes of the other sign.", "notes": ["By the search it can also take the charge +3 and +5, at which it wasn't strained."], "host_crystal": {"space_group": "P2_1/c", "a_b_c_Å": {"HSE06": [5.15, 5.197, 5.323], "DD-r²SCAN": [5.135, 5.199, 5.305], "r²SCAN": [5.153, 5.225, 5.33]}, "β_in_HSE06_degrees": 99.6, "volume_per_atom_Å3": {"HSE06": 11.71, "DD-r²SCAN": 11.65, "r²SCAN": 11.8}, "bulk_modulus_GPa": {"HSE06": 203, "DD-r²SCAN": 185, "r²SCAN": 176}, "elastic_constants_in_HSE06_GPa": {"C11": 344, "C12": 177, "C13": 107, "C15": 45, "C22": 393, "C23": 170, "C25": -6, "C33": 293, "C35": 1, "C44": 87, "C46": -10, "C55": 92, "C66": 130}, "band_gap_eV": {"HSE06": 5.3, "DD-r²SCAN": 6.02, "r²SCAN": 4.15}, "gap_under_pressure_meV_per_GPa": {"HSE06": -3.6, "DD-r²SCAN": 1.9, "r²SCAN": 0.8}, "dipole_to_add_per_unit_charge_for_the_conduction_band_in_HSE06_eV": [0.1, 3.7, -3.5, 0.0, -2.1, 0.0]}, "states": [{"charge": 1, "net_spin_μB": 0, "structure_in_HSE06": {"point_group_within_0.1_Å": "1", "in_words": "One Si has 5 O at 1.71 to 1.85 Å and 1 Cl at 2.32 Å, and lies 0.69 Å from a site of Zr, which in the perfect crystal has 7 neighbours at a mean 2.15 Å. One Cl has 1 Si at 2.32 Å, 2 Zr at 2.51 to 2.53 Å and 3 O at 2.70 to 2.73 Å, and lies 0.33 Å from a site of O, which in the perfect crystal has 3 neighbours at a mean 2.08 Å. The host's other largest moves are O by 0.51 Å, O by 0.44 Å, O by 0.37 Å and O by 0.34 Å.", "nearest_atoms_Å": ["Si 0.58 0.86 -0.53", "Cl -0.59 -0.83 0.55", "O 1.53 2.00 -1.36", "O -0.98 1.67 -0.48", "O 1.19 1.56 1.01", "O -0.13 0.02 -1.97", "O 1.89 -0.42 -0.82", "Zr -2.63 -2.29 0.38", "Zr 0.07 -1.82 2.78", "O 1.72 -0.91 1.95"]}, "Bader_charges_and_volumes_in_HSE06": "Si +3.27 e and 2.8 Å³; Cl -0.73 e and 20.1 Å³; the perfect host's O -1.36 e and 12.7 Å³; the perfect host's Zr +2.73 e and 9.8 Å³", "elastic_dipole_eV": {"HSE06": [-1.5, -1.4, 12.9, -9.4, 1.7, 2.1], "DD-r²SCAN": [-1.8, -1.7, 11.7, -9.9, 1.8, 2.4], "r²SCAN": [-1.2, -1.0, 11.2, -9.3, 1.6, 2.3]}, "relaxation_volume_Å3": {"HSE06": 3.9, "DD-r²SCAN": 4.6, "r²SCAN": 4.8}, "relaxation_volume_with_the_Fermi_level_at_the_conduction_band_Å3": {"HSE06": 3.3, "DD-r²SCAN": 4.9, "r²SCAN": 4.9}, "slopes_of_the_formation_energy": {"meV_per_%_of_biaxial_strain": {"(0 0 1)": {"HSE06": 159, "DD-r²SCAN": 160, "r²SCAN": 141}}, "meV_per_%_of_strain_under_uniaxial_stress": {"[1 0 0]": {"HSE06": 35, "DD-r²SCAN": 24, "r²SCAN": 22}}}}, {"charge": -1, "net_spin_μB": 0, "structure_in_HSE06": {"point_group_within_0.1_Å": "1", "in_words": "One Si lies between the sites, with 3 O at 1.68 to 1.78 Å. One Cl lies between the sites, with 1 Zr at 2.54 Å, 1 Si at 2.67 Å, 2 Zr at 2.74 to 2.82 Å and 8 O at 2.75 to 2.98 Å. A site of Zr, which in the perfect crystal has 7 neighbours at a mean 2.15 Å, is empty, with 2 O at 1.98 to 2.11 Å and 4 O at 2.46 to 2.66 Å from its middle. A site of O, which in the perfect crystal has 3 neighbours at a mean 2.08 Å, is empty, with 1 Zr at 2.06 Å and 1 Zr at 2.26 Å from its middle. The host's other largest moves are O by 0.74 Å, O by 0.38 Å, O by 0.36 Å and O by 0.35 Å.", "nearest_atoms_Å": ["Si -0.17 -1.25 0.78", "Cl -0.06 1.05 -0.58", "O -0.96 -1.71 -0.63", "O 1.25 -2.17 0.94", "O -1.21 -2.33 1.74", "Zr 0.29 1.35 2.12", "Zr -2.36 2.03 -0.09", "O 1.96 -2.35 -1.74", "O 2.53 0.59 -1.62", "O 2.06 0.53 1.37", "O 0.13 -0.24 -3.00", "O -1.14 3.58 -0.72", "Zr 1.19 1.47 -3.08", "O 1.79 3.05 -1.66", "O -1.12 0.20 3.15", "O 1.37 3.06 0.97", "O -2.86 0.47 -1.44"]}, "Bader_charges_and_volumes_in_HSE06": "Si +1.95 e and 9.4 Å³; Cl -0.72 e and 19.5 Å³", "elastic_dipole_eV": {"HSE06": [6.2, 9.5, 4.4, -4.6, -1.0, 0.3], "DD-r²SCAN": [6.6, 7.7, 6.6, -5.0, -0.9, 0.4], "r²SCAN": [6.9, 7.5, 6.6, -4.5, -0.9, 0.5]}, "relaxation_volume_Å3": {"HSE06": 4.7, "DD-r²SCAN": 5.9, "r²SCAN": 6.4}, "relaxation_volume_with_the_Fermi_level_at_the_conduction_band_Å3": {"HSE06": 5.3, "DD-r²SCAN": 5.6, "r²SCAN": 6.3}, "slopes_of_the_formation_energy": {"meV_per_%_of_biaxial_strain": {"(0 0 1)": {"HSE06": -119, "DD-r²SCAN": -80, "r²SCAN": -81}}, "meV_per_%_of_strain_under_uniaxial_stress": {"[1 0 0]": {"HSE06": -23, "DD-r²SCAN": -36, "r²SCAN": -39}}}}], "levels": [{"transition": "(+1/-1)", "above_the_valence_band_eV": {"HSE06": 4.93, "DD-r²SCAN": 5.35, "r²SCAN": 4.1}, "growth_of_its_distance_from_the_valence_band_meV_per_GPa": {"HSE06": 2, "DD-r²SCAN": 4, "r²SCAN": 5}, "growth_of_its_distance_from_the_conduction_band_meV_per_GPa": {"HSE06": -6, "DD-r²SCAN": -2, "r²SCAN": -4}}], "agreement_of_the_methods": "Each of the defect's volumes and slopes has 3 methods. Of the 10 that aren't close to zero, they agree on every sign, and their range is a median 32% of the largest size. They agree on the order of the charges' volumes.", "series_in_HSE06": {"hydrostatic_pressure": {"volume_change_%": [-1.5, 0.0, 1.5], "pressure_GPa": [2.91, 0.0, -3.05], "band_gap_eV": [5.294, 5.296, 5.311], "charge_+1": {"change_in_formation_energy_meV": [65, 0, -86], "the_same_at_the_conduction_band_meV": [63, 0, -71], "mean_distance_from_Si_to_its_5_nearest_O_Å": [1.782, 1.784, 1.787], "mean_distance_from_Cl_to_its_1_nearest_Si_Å": [2.309, 2.324, 2.347]}, "charge_-1": {"change_in_formation_energy_meV": [94, 0, -89], "mean_distance_from_Si_to_its_3_nearest_O_Å": [1.718, 1.72, 1.723], "mean_distance_from_Cl_to_its_3_nearest_Zr_Å": [2.689, 2.702, 2.716]}, "(+1/-1)_above_the_valence_band_eV": [4.941, 4.927, 4.925]}, "biaxial_strain_on_(0 0 1)": {"strain_%": [-2.0, -1.0, 0.0, 1.0, 2.0], "stress_GPa": [-8.19, -4.09, 0.0, 3.97, 7.74], "volume_change_per_unit_strain": 1.05, "band_gap_eV": [5.553, 5.396, 5.296, 5.226, 5.17], "rise_of_the_valence_top_beyond_its_mean_slope_meV": [-42, -12, 0, -10, -36], "charge_+1": {"change_in_formation_energy_meV": [-471, -201, 0, 120, 169], "the_same_at_the_conduction_band_meV": [-214, -101, 0, 49, 43], "mean_distance_from_Si_to_its_5_nearest_O_Å": [1.773, 1.779, 1.784, 1.788, 1.789], "mean_distance_from_Cl_to_its_1_nearest_Si_Å": [2.272, 2.29, 2.324, 2.373, 2.432]}, "charge_-1": {"change_in_formation_energy_meV": [258, 121, 0, -121, -253], "mean_distance_from_Si_to_its_3_nearest_O_Å": [1.717, 1.719, 1.72, 1.723, 1.725], "mean_distance_from_Cl_to_its_3_nearest_Zr_Å": [2.739, 2.718, 2.702, 2.69, 2.681]}, "(+1/-1)_above_the_valence_band_eV": [5.291, 5.088, 4.927, 4.807, 4.716]}, "uniaxial_stress_along_[1 0 0]": {"strain_%": [-1.0, 0.0, 1.0], "stress_GPa": [-2.3, 0.0, 2.43], "volume_change_per_unit_strain": 0.47, "band_gap_eV": [5.296, 5.296, 5.285], "charge_+1": {"change_in_formation_energy_meV": [-33, 0, 35], "the_same_at_the_conduction_band_meV": [-33, 0, 24], "mean_distance_from_Si_to_its_5_nearest_O_Å": [1.783, 1.784, 1.786], "mean_distance_from_Cl_to_its_1_nearest_Si_Å": [2.321, 2.324, 2.33]}, "charge_-1": {"change_in_formation_energy_meV": [22, 0, -22], "mean_distance_from_Si_to_its_3_nearest_O_Å": [1.72, 1.72, 1.721], "mean_distance_from_Cl_to_its_3_nearest_Zr_Å": [2.701, 2.702, 2.703]}, "(+1/-1)_above_the_valence_band_eV": [4.954, 4.927, 4.898]}}, "run_times": ["HSE06 relaxation and search for lower states of the perfect supercell, in the DFT code (144 atoms): 37 s on one H200.", "HSE06 relaxation and search for lower states, in the DFT code, 2 runs (144 atoms): 34 to 36 s each on one H100.", "HSE06 relaxations and searches for lower states under strain of the perfect supercell, in the DFT code, 2 runs (144 atoms): 54 to 107 s each on one H100.", "HSE06 relaxations and searches for lower states under strain of the perfect supercell, in the DFT code (144 atoms): 51 s on one H200.", "HSE06 relaxations and searches for lower states under strain, in the DFT code, 2 runs (144 atoms): 233 to 256 s each on one H100.", "DD-r²SCAN relaxation and search for lower states of the perfect supercell, in the DFT code (144 atoms): 49 s on one H200.", "DD-r²SCAN relaxation and search for lower states, in the DFT code, 2 runs (144 atoms): 48 to 58 s each on one H100.", "r²SCAN relaxation and search for lower states of the perfect supercell, in the DFT code (144 atoms): 147 s on 8 vCPUs (AMD EPYC).", "r²SCAN relaxation and search for lower states, in the DFT code, 2 runs (144 atoms): 264 to 505 s each on 8 vCPUs (AMD EPYC 9755)."]}